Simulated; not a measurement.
{"series": "A film of a wurtzite-type crystal (0001), 8 cation planes thick, at the polar bulk's lattice, between W(110) electrodes, polarised upwards, with one N moved from the film's outermost layer into the electrode at the bottom face", "what_changes": "the film", "about": "These values are gathered from the members' own records, and the series may have further members that aren't given here. A pair of members is compared in the methods that have both. The methods disagree on it if two put it in opposite orders, each by more than any stated margin, and it's otherwise too close to tell if one is within that margin. Signs are counted likewise. A percentage is null where the mean size is within the margin. Agreement between methods doesn't show that they're right.", "quantities": [{"quantity": "the energy to make the defect, in eV", "methods_and_checks": ["Each is a shorted, periodic stack at 0 K, relaxed in r²SCAN+rVV10 in VASP from one domain, with interfaces that the learned potential PET-MAD proposed. The other methods are single points on that structure. The electrodes are strained onto the film, by amounts and in cells that can differ between members. An alloy is one ordered arrangement. A stack with an electrode of pure Fe, Co or Ni has collinear spin, and any other has no spin, even if it's magnetic. A defect can trade electrons with the electrodes, and a charged one is then a sheet of charge, which can cost more than a dilute one would. These energies have no measured values to be checked against. Faces of nearly the same energy can have very different barriers, and the search can miss a lower one. Between HfO₂, Hf₀.₅Zr₀.₅O₂ and ZrO₂ on one electrode, beyond the usual shift between those films, 30% of the barriers differed by over 0.25 eV (14% of their mean), and the worst by 2.5 eV, which can reverse the change on switching. So such a difference may come from the face that was found, and not from the film or electrode."], "members": [{"member": "AlN", "note": "There is one in 42 Å², and the emptied site is -0.5 Å above the bottom cation plane and the atom is -3.5 Å above the bottom cation plane. Its cell has 42 Å², with an electrode strained by up to 2%. It has doubts on a distorted electrode.", "r²SCAN+rVV10": 3.74, "PBEsol": 3.05, "LDA": 2.99, "RPBE": 3.57}, {"member": "Al₀.₆₇Sc₀.₃₃N", "note": "There is one in 83 Å², and the emptied site is -0.4 Å above the bottom cation plane and the atom is -3.5 Å above the bottom cation plane. Its cell has 83 Å², with an electrode strained by up to 5%. It has doubts on a distorted electrode.", "r²SCAN+rVV10": 2.08, "PBEsol": 1.69, "LDA": 1.6, "RPBE": 2.18}], "agreement": {"margin": 0.05, "all methods": {"on_each_member's_sign": {"agree": 2, "disagree": 0}, "on_each_pair's_order": {"agree": 1, "disagree": 0}}, "PBEsol against r²SCAN+rVV10": {"on_each_member's_sign": {"agree": 2, "disagree": 0}, "on_each_pair's_order": {"agree": 1, "disagree": 0}, "mean_difference": -0.54, "mean_absolute_difference_as_percent_of_the_mean_size": 18.6, "mean_absolute_difference_in_changes_between_members_as_percent_of_their_mean_size": 18.1}, "LDA against r²SCAN+rVV10": {"on_each_member's_sign": {"agree": 2, "disagree": 0}, "on_each_pair's_order": {"agree": 1, "disagree": 0}, "mean_difference": -0.615, "mean_absolute_difference_as_percent_of_the_mean_size": 21.1, "mean_absolute_difference_in_changes_between_members_as_percent_of_their_mean_size": 16.3}, "RPBE against r²SCAN+rVV10": {"on_each_member's_sign": {"agree": 2, "disagree": 0}, "on_each_pair's_order": {"agree": 1, "disagree": 0}, "mean_difference": -0.035, "mean_absolute_difference_as_percent_of_the_mean_size": 4.6, "mean_absolute_difference_in_changes_between_members_as_percent_of_their_mean_size": 16.3}}}]}